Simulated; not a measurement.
{"film": "amorphous In–Ga oxide (In:Ga = 1:2)", "defect": "one added Cl", "series": "Added Cl atoms in amorphous In–Ga oxide (In:Ga = 1:2), from site to site", "method": "Plane-wave PAW DFT in our DFT code, at the one k-point (¼, ¼, ¼) and at the film's own fixed lattice. r²SCAN found the structures, with the middle of a smooth cutoff at 330 eV in the searches and then at 540 eV. HSE06, DD-PBE0 and HISS are single points at those structures, at 510 eV. DD-PBE0 has 1/ε∞ = 0.284 of exact exchange, by the film's calculated ε∞, and HISS is a double range-separated hybrid. An even number of electrons was relaxed without spin, and then tested for a lower magnetic state in r²SCAN, but not in the hybrids. \"HSE06, relaxed\" is no single point, but has each structure converged again in HSE06. At each charge DFT relaxed starting structures about the site. Where a first round of those gave a form of the wanted sort, with an even number of electrons, a learned potential proposed more. The lowest form of that sort was taken, which needn't be the lowest in the cell. Where hops were searched, it then settled, step by step, into any lower minimum that it reaches with its charge kept, either over less than 0.2 eV or, if that minimum is no hop away, by a way no higher than its lowest hop. The film wasn't annealed about it. Only the ion Cl⁻ was searched, between the film's atoms or in the place of an O that it pushes out. The first starts lay within about 3.5 Å of the chosen O, and were followed wherever they relaxed to. A hop moves the defect by over 1.5 Å, or changes which anions are bonded to each other. It keeps its charge all the way, and in r²SCAN has a barrier back of at least 0.15 eV. Ways on which the charge leaves for a band weren't aimed at, and don't count. A move of under 2.5 Å counts only if the ion both loses a metal and gains one. Changing places with an O was hardly searched. A hop may only cross the void that it's in, and leaving that can take several times as much, so the lowest doesn't show how mobile it is. A hop's barrier is r²SCAN's highest saddle over the start, with no zero-point energy or correction for images. Where it has several, those within 0.1 eV of that one were tested too, and some lower ones, as where its prefactor is large. Its rate adds the waiting time over any of them that lengthens the wait by a quarter or more in some method. An untested one may still be the slowest. A rate is along that one way, and counts no time in any minimum but the start. A hop's end may fall further. A single hop may be undone, so these aren't the activation energies of diffusion. Climbing-image nudged elastic bands (NEBs) ran towards the likeliest neighbouring minima. A saddle was sought at each hump, and any that converged was relaxed down both sides, until saddles, or NEBs with no hump, joined the two ends, or a few rounds had run. The lowest hops found are given, with each sort of end in turn. Rates are from harmonic transition-state theory with quantum modes and no thermal expansion, times Skodje and Truhlar's tunnelling factor for a parabolic barrier. A prefactor is one saddle's rate divided by exp(−barrier/kT), so it includes the zero-point energy, which the barrier leaves out. Every method's rate has r²SCAN's prefactor, in which any other mode within 15 cm⁻¹ of zero counts as 15. The modes are the whole cell's, at the lower cutoff. Structures and charges are r²SCAN's. A way that was still unjoined after a few rounds of NEBs was dropped, unless those put it under every joined hop, in which case more were run. In, Ga and Zn count as bonded to O, F or N within 2.65, 2.35 and 2.5 Å, and to Cl within 0.35 more. Two anions are bonded within 2.1 Å, or 2.3 with Cl. A metal's count of O leaves out an added O₂. Its bond to O is broken or made if it passes that length by 0.15 Å on both sides.", "film's_making": "The film is modelled by 8 cubic, periodic and stoichiometric cells of 180 atoms, with no surface and no hydrogen of their own. A learned potential cooled each from a melt, at 10 K/ps from 1,900 to 700 K, at no pressure. r²SCAN relaxed the cells to zero pressure, though a cube keeps a shear stress of about 1 GPa, and aged them: it put a vacancy (neutral, and +2) or a proton at each O, or a hydride beside each metal atom, relaxed, undid that and relaxed again, and kept any form that was over 0.04 eV lower with no O–O or metal–metal bond. A wider search can still find lower ones. A sputtered or ALD film isn't made so, and its structure may differ.", "known_errors": "At 14 sites of seven such defects in two compositions, r²SCAN's search was repeated with about twice the starts and paths. Two, of F and Cl in an O's place, found lower starts and hadn't ended. Of the others' 14 lowest barriers, eight stayed within 0.05 eV, and six fell, by 3 to 23%, so a lower hop is often missed. Converged again in cells four times as large, in r²SCAN at the lower cutoff, 13 barriers moved by 0.06 eV (root mean square; 4% of their mean), and one of them by about 20%. Another, which moves 26 atoms, didn't converge there. At the same structures, 94 r²SCAN barriers, none of them O₂'s, differed in VASP by 0.05 eV (root mean square; 4% of their mean), and the oxide ion's by 9%. Against the RPA at the same structures, 131 barriers of F, Cl, N₂ and the oxide ion differed by 8% in r²SCAN, 4% in HSE06, 5% in DD-PBE0 and 14% in HISS (root mean squares, over their mean of 1.3 eV). These defects' prefactors weren't tested, and nor was the harmonic approximation.", "lab_check": "We know of no measured barrier or rate that is surely this defect's, so these values are unchecked.", "cell": {"atoms": "In24 Ga48 O108", "side_Å": 13.18, "film's_density_g/cm³": 5.82}, "site": "cell 8, site 95, an O that was chosen at random, apart from its cell's others", "charges": [{"charge": "−1", "start": {"it_is": "a chloride ion", "its_anions": [{"atom": "Cl", "its_metals_(and_how_many_O_each_has)": "Ga at 2.38 Å (4 O), In at 2.55 Å (5 O), In at 2.75 Å (5 O)", "Bader_charge_e": -0.62}]}, "search": "21 relaxations at neighbouring places, 31 NEBs and 25 saddles, some of which may be the same", "hops": [{"hop": "Cl moves to another place", "its_move_Å": 2.48, "its_metals": {"kept": "Ga", "lost": "In2", "gained": "Ga"}, "saddles_on_the_way": 1, "film's_change": {"furthest_move": "Cl by 2.48 Å", "move_over_0.5_Å": "1 Cl and 4 O", "bonds_broken": "1 Ga–O", "bonds_made": "3 In–O and 1 Ga–O"}, "saddle": {"its_unstable_mode_moves_most": "O", "its_anions": [{"atom": "Cl", "its_metals_(and_how_many_O_each_has)": "Ga at 2.43 Å (4 O)", "Bader_charge_e": -0.72}], "moving_O's_metals": "Ga at 1.83 Å (4 O), In at 2.09 Å (6 O), In at 2.37 Å (6 O)", "atoms_within_3.5_Å_of_the_moving_O_xyz": "O 0.00 0.00 0.00; Ga -1.23 0.48 -1.26; In 1.96 0.70 0.25; In -0.30 0.46 2.31; O 1.15 -1.13 1.74; Ga 0.46 -2.35 0.47; O -2.24 -1.11 -1.00; O 1.19 1.81 1.91; Cl -0.20 2.67 -1.13; O -2.13 -0.43 2.06; O -0.67 -0.16 -2.94; O -0.32 -2.97 -1.12; O 2.87 0.51 -1.68", "imaginary_wavenumber_cm⁻¹": 89}, "end": {"it_is": "a chloride ion", "its_anions": [{"atom": "Cl", "its_metals_(and_how_many_O_each_has)": "Ga at 2.35 Å (4 O), Ga at 2.58 Å (4 O)", "Bader_charge_e": -0.7}]}, "end_over_the_start_eV": {"r²SCAN": 0.74, "HSE06": 0.78, "DD-PBE0": 0.78, "HISS": 0.81, "HSE06, relaxed": 0.78}, "barrier_eV": {"r²SCAN": 1.01, "HSE06": 1.08, "DD-PBE0": 1.1, "HISS": 1.17, "HSE06, relaxed": 1.07}, "barrier's_range_across_methods": {"eV": 0.16, "percent_of_their_mean": 15}, "zero-point_change_eV": -0.03, "rates": {"100 °C": {"prefactor_THz": 86.0, "log10_of_the_rate_per_second": {"r²SCAN": 0.3, "HSE06": -0.7, "DD-PBE0": -0.9, "HISS": -1.9, "HSE06, relaxed": -0.5}, "range_in_decades": 2.2}, "250 °C": {"prefactor_THz": 80.0, "log10_of_the_rate_per_second": {"r²SCAN": 4.1, "HSE06": 3.5, "DD-PBE0": 3.3, "HISS": 2.6, "HSE06, relaxed": 3.6}, "range_in_decades": 1.5}, "400 °C": {"prefactor_THz": 78.0, "log10_of_the_rate_per_second": {"r²SCAN": 6.3, "HSE06": 5.8, "DD-PBE0": 5.7, "HISS": 5.1, "HSE06, relaxed": 5.9}, "range_in_decades": 1.2}}}, {"hop": "Cl moves to another place", "its_move_Å": 3.55, "its_metals": {"kept": "In", "lost": "InGa", "gained": "InGa"}, "saddles_on_the_way": 2, "film's_change": {"furthest_move": "Cl by 3.55 Å", "move_over_0.5_Å": "1 Cl and 5 O", "bonds_broken": "1 Ga–O", "bonds_made": "2 In–O"}, "saddle": {"its_unstable_mode_moves_most": "O", "its_anions": [{"atom": "Cl", "its_metals_(and_how_many_O_each_has)": "Ga at 2.36 Å (4 O), In at 2.57 Å (4 O), In at 2.61 Å (5 O)", "Bader_charge_e": -0.67}], "moving_O's_metals": "Ga at 1.78 Å (4 O), In at 2.02 Å (5 O)", "atoms_within_3.5_Å_of_the_moving_O_xyz": "O 0.00 0.00 0.00; Ga -1.21 0.32 -1.27; In 1.87 0.56 0.50; O 0.60 -1.20 2.12; Ga 0.10 -2.42 0.78; Cl -2.31 -1.20 1.01; O -0.48 -0.50 -2.77; O 1.14 1.64 2.16; In -0.47 0.58 2.90; O -0.80 -2.98 -0.79; O -2.12 1.88 -1.49; O 2.82 0.31 -1.49; O -2.76 -0.73 -1.64", "imaginary_wavenumber_cm⁻¹": 95}, "end": {"it_is": "a chloride ion", "its_anions": [{"atom": "Cl", "its_metals_(and_how_many_O_each_has)": "Ga at 2.31 Å (4 O), In at 2.51 Å (4 O), In at 2.90 Å (5 O)", "Bader_charge_e": -0.68}]}, "end_over_the_start_eV": {"r²SCAN": 1.82, "HSE06": 1.81, "DD-PBE0": 1.8, "HISS": 1.81}, "barrier_eV": {"r²SCAN": 2.18, "HSE06": 2.2, "DD-PBE0": 2.2, "HISS": 2.26, "HSE06, relaxed": 2.19}, "barrier's_range_across_methods": {"eV": 0.07, "percent_of_their_mean": 3}, "zero-point_change_eV": 0.01, "rates": {"100 °C": {"prefactor_THz": 2.1, "log10_of_the_rate_per_second": {"r²SCAN": -17.2, "HSE06": -17.4, "DD-PBE0": -17.4, "HISS": -18.1, "HSE06, relaxed": -17.3}, "range_in_decades": 1.0}, "250 °C": {"prefactor_THz": 2.2, "log10_of_the_rate_per_second": {"r²SCAN": -8.7, "HSE06": -8.8, "DD-PBE0": -8.9, "HISS": -9.4, "HSE06, relaxed": -8.8}, "range_in_decades": 0.7}, "400 °C": {"prefactor_THz": 2.3, "log10_of_the_rate_per_second": {"r²SCAN": -4.0, "HSE06": -4.1, "DD-PBE0": -4.1, "HISS": -4.5, "HSE06, relaxed": -4.1}, "range_in_decades": 0.5}}, "notes": ["At the end, relaxing in HSE06 led to another structure, with a move of 0.5 Å, so that has no value."]}], "barriers_of_the_other_hops_that_were_found,_in_r²SCAN_at_the_lower_cutoff_eV": [2.57]}], "note_on_the_runs": "A run of rough relaxations has up to four, with the time of all and the steps of the longest.", "run_times": ["rough r²SCAN relaxations of a search, in our DFT code, 6 runs (181 atoms): 144 to 1,148 s each on 4 vCPUs (AMD EPYC, AMD EPYC 9755, Intel Xeon).", "rough r²SCAN bands, with their saddles and descents, in our DFT code, 31 runs (181 atoms): 586 to 4,348 s each on 4 vCPUs (AMD EPYC, AMD EPYC 9755, Intel Xeon).", "r²SCAN saddle search and single point, in our DFT code, 2 runs (181 atoms): 251 to 372 s each on 8 vCPUs (AMD EPYC, Intel Xeon 6975P-C).", "single points in HSE06, DD-PBE0, HISS, with the search for lower states, in our DFT code, 4 runs (181 atoms): 40 to 47 s each on one H100.", "HSE06 saddle search and single point, in our DFT code, 2 runs (181 atoms): 32 to 59 s each on one H100.", "r²SCAN relaxation and single point, in our DFT code, 2 runs (181 atoms): 643 to 668 s each on 8 vCPUs (Intel Xeon).", "HSE06 relaxation and single point, in our DFT code, 2 runs (181 atoms): 24 to 28 s each on one H100.", "the whole cell's rough r²SCAN force constants, by finite differences, in our DFT code, 3 runs (181 atoms): 213 to 246 s each on one H100."]}